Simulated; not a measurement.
{"series": "Adsorption of HfCp(NMe2)3 on monoclinic ZrO₂(-111)", "what_changes": "how the surface is ended", "about": "These values are gathered from the members' own records, and the series may have further members that aren't given here. A pair of members is compared in the methods that have both. The methods disagree on it if two put it in opposite orders, each by more than any stated margin, and it's otherwise too close to tell if one is within that margin. Signs are counted likewise. A percentage is null where the mean size is within the margin. Agreement between methods doesn't show that they're right.", "quantities": [{"quantity": "adsorption energy, in eV", "methods_and_checks": ["Plane-wave PAW DFT, with one adsorbate in a periodic slab's cell. A learned potential proposed the poses, r²SCAN+rVV10 relaxed the best, and the other functionals took its lowest structure, which they relaxed again on metals and left as it was elsewhere, so another form may be lower in them. Each value is for the lowest structure found in which the adsorbate stays whole, counted from the clean slab and the free adsorbate, and is negative for binding. A member that reacted in every start, or in effect in its lowest structure, is missing. Reactions weren't searched for and no barrier was calculated, so a member with no remark on a lower product may be only metastable too. Members can also differ in their cell, as each one's coverage shows, and unlike surfaces in their slab's thickness and in how fully they're ended."], "members": [{"member": "bare monoclinic ZrO₂(-111)", "note": "0.8 per nm²; Hf bonded to the surface's O at 2.17 Å; its class is unchecked against measurements", "r²SCAN+rVV10": -2.69, "rev-vdW-DF2": -2.08, "RPBE-D3": -1.9, "HSE06-D3": -2.97, "ωB97M-V": -3.09}, {"member": "fluorinated monoclinic ZrO₂(-111), with 18.0 F per nm²", "note": "0.8 per nm²; N bonded to the surface's Zr at 2.21 Å, with 3 Zr–O and 2 Zr–F bonds of the slab opened; counted from a metastable form of the clean slab; its class is unchecked against measurements", "r²SCAN+rVV10": -1.75, "rev-vdW-DF2": -1.5, "RPBE-D3": -1.83, "HSE06-D3": -1.86, "ωB97M-V": -1.86}, {"member": "hydroxylated monoclinic ZrO₂(-111), with 4.5 bridging OH per nm²", "note": "0.8 per nm²; Hf bonded to the surface's O at 2.09 Å, with 3 Hf–C bonds much stretched, with 1 Zr–O bond of the slab opened; the search also met a lower product of a reaction, at -1.97 eV in r²SCAN+rVV10; its class is unchecked against measurements; its own record has a doubt", "r²SCAN+rVV10": -1.81, "rev-vdW-DF2": -1.28, "RPBE-D3": -1.47, "HSE06-D3": -2.18, "ωB97M-V": -2.02}], "agreement": {"margin": 0.05, "all methods": {"on_each_member's_sign": {"agree": 3, "disagree": 0}, "on_each_pair's_order": {"agree": 2, "disagree": 1}}, "rev-vdW-DF2 against r²SCAN+rVV10": {"on_each_member's_sign": {"agree": 3, "disagree": 0}, "on_each_pair's_order": {"agree": 2, "disagree": 1}, "mean_difference": 0.463, "mean_absolute_difference_as_percent_of_the_mean_size": 22.2, "mean_absolute_difference_in_changes_between_members_as_percent_of_their_mean_size": 38.3}, "RPBE-D3 against r²SCAN+rVV10": {"on_each_member's_sign": {"agree": 3, "disagree": 0}, "on_each_pair's_order": {"agree": 2, "disagree": 1}, "mean_difference": 0.35, "mean_absolute_difference_as_percent_of_the_mean_size": 19.4, "mean_absolute_difference_in_changes_between_members_as_percent_of_their_mean_size": 92.6}, "HSE06-D3 against r²SCAN+rVV10": {"on_each_member's_sign": {"agree": 3, "disagree": 0}, "on_each_pair's_order": {"agree": 3, "disagree": 0}, "mean_difference": -0.253, "mean_absolute_difference_as_percent_of_the_mean_size": 12.2, "mean_absolute_difference_in_changes_between_members_as_percent_of_their_mean_size": 27.7}, "ωB97M-V against r²SCAN+rVV10": {"on_each_member's_sign": {"agree": 3, "disagree": 0}, "on_each_pair's_order": {"agree": 3, "disagree": 0}, "mean_difference": -0.24, "mean_absolute_difference_as_percent_of_the_mean_size": 11.5, "mean_absolute_difference_in_changes_between_members_as_percent_of_their_mean_size": 30.9}}}]}